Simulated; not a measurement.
{"series": "Solutes and the host's own atoms diffusing along the coincidence interface of hcp Co(0001) with β-Si3N4(0001)", "what_changes": "the moving element", "about": "These values are gathered from the members' own records, and the series may have further members that aren't given here. A pair of members is compared in the methods that have both. The methods disagree on it if two put it in opposite orders, each by more than any stated margin, and it's otherwise too close to tell if one is within that margin. Signs are counted likewise. A percentage is null where the mean size is within the margin. Agreement between methods doesn't show that they're right.", "quantities": [{"quantity": "activation energy in the easiest direction, in eV", "methods_and_checks": ["Each activation energy counts from the lowest state in its own cell, so an interface that binds the mover can have a higher one than the crystal and still carry more. H, B, C, N and O were made to travel only as interstitials. Guests weren't tried inside the liner or cap. This sort missed its lab check, of activation energies along wires' interfaces. Differences between liners or caps were off by 0.39 eV, or 128% of their measured size. Real liners and caps are often amorphous, and ours are crystals."], "members": [{"member": "C"}, {"member": "N"}, {"member": "O"}, {"member": "Co's own atoms"}]}, {"quantity": "segregation energy of the lowest state, in eV (negative where it's bound)", "methods_and_checks": ["Each activation energy counts from the lowest state in its own cell, so an interface that binds the mover can have a higher one than the crystal and still carry more. H, B, C, N and O were made to travel only as interstitials. Guests weren't tried inside the liner or cap. This sort missed its lab check, of activation energies along wires' interfaces. Differences between liners or caps were off by 0.39 eV, or 128% of their measured size. Real liners and caps are often amorphous, and ours are crystals."], "members": [{"member": "C"}, {"member": "N"}, {"member": "O"}]}, {"quantity": "activation energy in the easiest direction less the perfect crystal's, in eV", "methods_and_checks": ["Each activation energy counts from the lowest state in its own cell, so an interface that binds the mover can have a higher one than the crystal and still carry more. H, B, C, N and O were made to travel only as interstitials. Guests weren't tried inside the liner or cap. This sort missed its lab check, of activation energies along wires' interfaces. Differences between liners or caps were off by 0.39 eV, or 128% of their measured size. Real liners and caps are often amorphous, and ours are crystals."], "members": [{"member": "C"}, {"member": "N"}, {"member": "O"}, {"member": "Co's own atoms"}]}, {"quantity": "activation energy of that mover's dilute flux in the easiest direction less the perfect crystal's, in eV (with the segregation energy counted)", "methods_and_checks": ["Each activation energy counts from the lowest state in its own cell, so an interface that binds the mover can have a higher one than the crystal and still carry more. H, B, C, N and O were made to travel only as interstitials. Guests weren't tried inside the liner or cap. This sort missed its lab check, of activation energies along wires' interfaces. Differences between liners or caps were off by 0.39 eV, or 128% of their measured size. Real liners and caps are often amorphous, and ours are crystals."], "members": [{"member": "C"}, {"member": "N"}, {"member": "O"}]}]}